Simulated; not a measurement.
{"formula": "AgW6Te6", "space_group": "C2/m", "property": "Bader charges", "method": {"name": "r²SCAN+rVV10, with Bader's analysis of the density", "program": "our DFT code", "known_error": "In our tests on over 100 crystals, our DFT code's and VASP's mean charges of an element differed by 0.01 e in the median, and by about 0.3 e at most, in perchlorates, where our DFT code's match a calculation with all the electrons."}, "notes": ["Sites are numbered by element in the order of the structure's list, and are given only where an element's atoms differ by 0.05 e or more.", "A Bader charge is not an oxidation state: in a salt it's usually smaller, and in an alloy it also counts how the atoms share the space.", "Our own script averages the atoms' charges, and gives any maximum of the density on a bond between two like atoms of a non-metal or metalloid to those atoms.", "Electrons between the atoms, as in an electride, count as an atom's unless the density has a maximum there.", "The values leave out spin–orbit coupling."], "structure": {"cell": {"a": 17.842, "b": 4.547, "c": 9.358, "beta": 119.54}, "sites": [["Ag", "2a", 0, 0, 0], ["W", "4i", 0.1534, 0, 0.3793], ["W", "4i", 0.284, 0, 0.6852], ["W", "4i", 0.3137, 0, 0.4342], ["Te", "4i", 0.1149, 0, 0.6409], ["Te", "4i", 0.1809, 0, 0.0986], ["Te", "4i", 0.4611, 0, 0.7501]], "relaxed_in": "r²SCAN+rVV10", "starting_structure": "a guess, made by putting other elements into another crystal's structure, and relaxing or resizing it with learned potentials"}, "values": {"mean_charges_e": {"Ag": 0.22, "W": 0.47, "Te": -0.51}, "charges_of_unlike_sites_e": {"W1": 0.45, "W2": 0.47, "W3": 0.5}, "mean_basin_volumes_Å3": {"Ag": 20.1, "W": 15.8, "Te": 35.9}}, "ground_state": {"method": "r²SCAN+rVV10", "program": "our DFT code", "energy_above_hull_meV_per_atom": 43, "magnetic_order": "none"}, "notes_on_the_results": {"notes": ["The remaining notes are on the crystal's structure and ground state.", "Spin–orbit coupling takes the ground state's density of states at the Fermi level from 0.24 to 0.30 per eV per atom."]}, "run_times": {"this_property": ["Our DFT code, r²SCAN+rVV10 single point with Bader charges (13 atoms, 288 k-points): 33 s on 16 vCPUs (AMD EPYC)."]}}